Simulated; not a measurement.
{"subject": "Segregation of B to the (10-11)[1-210] symmetric tilt boundary of Ru (hcp)", "series": ["Guests at the (10-11)[1-210] symmetric tilt boundary of Ru (hcp), in which the guest changes", "B at the grain boundaries of Ru (hcp), in which the boundary changes", "B at the (10-11)[1-210] symmetric tilt boundary of hcp metals, in which the host changes"], "method": "Plane-wave PAW r²SCAN, at a cutoff of 450 eV, with no spin–orbit coupling, zero-point energy or entropy. The periodic cell has 140 sites and one guest for every 0.66 nm² of the boundary, 8.3 Å from its images. Its size is fixed, and its second boundary, whose atoms are held, is 14.4 Å away. The learned potential PET-MAD proposed forms at the boundary from 47 starts. r²SCAN relaxed 7 of those forms, mostly the likeliest to be lowest. The perfect crystal, in a cell of 96 sites, was searched likewise. The starts had the guest both on sites and in holes, and an atom that it replaces goes to the perfect crystal. A guest beside a vacancy wasn't tried, and a large one may lie lower there. Relaxations ran to 0.015 eV/Å, looser than the program's default, on 6 k-points with a Gaussian smearing of 0.25 eV. Each energy is a single point on 29 k-points, at a smearing of 0.15 eV, with a search for lower electronic states, extrapolated to no smearing. In those the program solves a few k-points and interpolates to the rest, which isn't its default, and the search's trials take a coarser mesh. The other cells' meshes are about as dense. The other methods are such single points on r²SCAN's lowest structures, scaled to their own volume of Ru: PBEsol (360 eV, lengths × 0.9954) and RPBE (360 eV, lengths × 1.0116). Neighbours are an element's atoms up to 1.25 times as far as its nearest. A segregation energy is a form's energy less that of the guest's lowest form in the perfect crystal, so a negative one means that the boundary binds it. Whether the guest would dissolve or precipitate isn't tested.", "known_errors": "In our tests on 14 cases in metals, twice the area moved the lowest segregation energy by 0.04 eV on average (6% of the mean size, and at most 0.20 eV), and the change in the work of separation by 0.05 eV on average (5% of the mean size, and at most 0.39 eV). Harder searches on other potentials found a form over 0.05 eV lower, in the bulk or at the boundary, in none of 40 random cases, and on the faces in 1 of 40.", "lab_check": "This sort missed its lab check, of segregation energies in metals. Differences between guests' enthalpies in one metal were off by 0.43 eV, or 139% of their measured size. The median of three of our higher-energy boundaries stood for a polycrystal. Ours is the lowest site's energy at 0 K, while a measurement is made hot, and averages over many sites.", "clean_boundary": {"method": "r²SCAN", "crystal": "hcp", "disorientation_deg": 57.59, "energy_J_m2": 0.591, "excess_volume_A": 0.06, "work_of_separation_J_m2": 5.73, "roomiest_hole_radius_A": 1.89, "roomiest_hole_radius_in_the_bulk_A": 1.89, "repeat_in_coincidence_cells": 1, "found_by": "A search of 1,969 trials on interatomic potentials, ranked by the learned PET-MAD, varied the grains' slide, the boundary's number of atoms and its repeat, at the crystal's composition. r²SCAN relaxed the lowest candidates, and this is the lowest of those that ended soundly, or the simplest that ties with it."}, "in_the_perfect_crystal": [{"form": "interstitial", "r²SCAN": {"nearest_site_of_the_clean_cell_A": 1.89, "guest_to_neighbours_A": {"Ru": [2.02, 2.02, 2.02, 2.02, 2.02, 2.02]}, "guest_Voronoi_volume_A3": 8.2, "largest_move_of_the_host_A": 0.13, "guest_Bader_charge_e": -0.12}}, {"form": "in place of Ru", "r²SCAN": {"site_without_the_guest": {"neighbours": "12 Ru at a mean 2.67 Å", "Voronoi_volume_A3": 13.5}, "guest_off_that_site_A": 0.63, "guest_to_neighbours_A": {"Ru": [2.19, 2.19, 2.45, 2.46, 2.48, 2.48]}, "guest_Voronoi_volume_A3": 12.8, "largest_move_of_the_host_A": 0.06, "guest_Bader_charge_e": -0.16, "above_the_lowest_eV": 1.07}}], "at_the_boundary": [{"form": "interstitial, 1.8 Å from the plane", "such_places_per_nm2": 15.21, "r²SCAN": {"nearest_site_of_the_clean_cell_A": 1.78, "guest_to_neighbours_A": {"Ru": [2.02, 2.02, 2.03, 2.03, 2.05, 2.25]}, "guest_Voronoi_volume_A3": 9.0, "largest_move_of_the_host_A": 0.27, "guest_Bader_charge_e": -0.09, "segregation_energy_eV": -0.52}}, {"form": "interstitial, 3.0 Å from the plane", "such_places_per_nm2": 15.21, "r²SCAN": {"nearest_site_of_the_clean_cell_A": 1.86, "guest_to_neighbours_A": {"Ru": [2.02, 2.02, 2.03, 2.04, 2.04, 2.04]}, "guest_Voronoi_volume_A3": 8.4, "largest_move_of_the_host_A": 0.18, "guest_Bader_charge_e": -0.13, "segregation_energy_eV": -0.18}}, {"form": "in place of Ru, on the plane (the tightest site)", "such_places_per_nm2": 7.6, "r²SCAN": {"site_without_the_guest": {"neighbours": "11 Ru at a mean 2.61 Å", "Voronoi_volume_A3": 13.0}, "guest_off_that_site_A": 0.34, "guest_to_neighbours_A": {"Ru": [2.37, 2.39, 2.39, 2.42, 2.42, 2.45, 2.58, 2.75, 2.75, 2.82]}, "guest_Voronoi_volume_A3": 12.1, "largest_move_of_the_host_A": 0.17, "guest_Bader_charge_e": -0.24, "segregation_energy_eV": -0.14}}, {"form": "interstitial, on the plane", "such_places_per_nm2": 7.6, "r²SCAN": {"nearest_site_of_the_clean_cell_A": 1.8, "guest_to_neighbours_A": {"Ru": [1.98, 1.98, 2.03, 2.03, 2.04, 2.04]}, "guest_Voronoi_volume_A3": 8.3, "largest_move_of_the_host_A": 0.18, "guest_Bader_charge_e": -0.1, "segregation_energy_eV": 0.05}}, {"form": "interstitial, 4.1 Å from the plane", "such_places_per_nm2": 15.21, "r²SCAN": {"nearest_site_of_the_clean_cell_A": 1.84, "guest_to_neighbours_A": {"Ru": [2.01, 2.01, 2.01, 2.01, 2.02, 2.03]}, "guest_Voronoi_volume_A3": 8.2, "largest_move_of_the_host_A": 0.19, "guest_Bader_charge_e": -0.11, "segregation_energy_eV": 0.06}}, {"form": "in place of Ru, 1.9 Å from the plane", "such_places_per_nm2": 15.21, "r²SCAN": {"site_without_the_guest": {"neighbours": "12 Ru at a mean 2.69 Å", "Voronoi_volume_A3": 13.7}, "guest_off_that_site_A": 0.84, "guest_to_neighbours_A": {"Ru": [2.18, 2.19, 2.21, 2.3, 2.4]}, "guest_Voronoi_volume_A3": 12.8, "largest_move_of_the_host_A": 0.18, "guest_Bader_charge_e": -0.09, "segregation_energy_eV": 0.7}}], "lowest_form": {"segregation_energy_eV": {"r²SCAN": -0.52, "PBEsol": -0.54, "RPBE": -0.46}, "agreement": "The methods agree on the sign. In r²SCAN, PBEsol and RPBE the boundary binds the guest. They span 0.08 eV, or 15% of the largest."}, "cohesion": {"method": "The cell is parted at the weakest cut that was found for the clean boundary (others may be as weak) by 13 Å of vacuum, with a dipole correction, and relaxed. The change in the work of separation is the guest's energy on the faces less that in its lowest form at the boundary (Rice and Wang's measure), so a positive one strengthens it and a negative one embrittles it. This is ideal brittle parting, with no plasticity, and it matters only as far as the guest gathers there. r²SCAN relaxed 1 of the potential's forms on the faces.", "lab_check": "This sort passed its lab check, of the sign of a guest's effect on cohesion in metals. Most of those measurements are loose, and the size of the change is unchecked.", "with_the_guest_in_its_lowest_form_on_or_just_under_either_face": {"form": "added, 0.6 Å beyond the outermost plane of a face", "r²SCAN": {"guest_to_neighbours_A": {"Ru": [2.07, 2.07, 2.09, 2.09, 2.5]}, "largest_move_of_the_host_A": 0.09, "guest_Bader_charge_e": -0.16, "change_in_work_function_eV": 0.15, "segregation_energy_eV": -2.28}, "change_in_work_of_separation_eV_per_guest": {"r²SCAN": -1.76, "PBEsol": -1.74, "RPBE": -1.53}, "at_this_coverage": {"r²SCAN": {"J_m2": -0.43, "percent_of_the_clean_work": -7.5}}, "agreement": "The methods agree on the sign. In r²SCAN, PBEsol and RPBE it lowers the work of separation of the boundary. They span 0.23 eV, or 13% of the largest."}, "with_the_guest_left_where_that_cut_finds_it": "the same form"}, "structure": {"about": "The lowest form at the boundary, relaxed in r²SCAN, in Å, from the guest outwards. The boundary is normal to z.", "cell": [[6.76, -4.863, 0.0], [6.76, 4.863, 0.0], [0.0, 0.0, 28.861]], "atoms": "B 0.00 0.00 0.00; Ru -1.44 -1.30 0.56; Ru 1.44 -1.30 0.56; Ru 1.42 1.44 0.12; Ru -1.43 1.44 0.11; Ru 0.00 -0.02 -2.05; Ru 0.00 0.29 2.23; Ru 0.00 2.59 -1.81; Ru 1.35 -2.29 -1.79; Ru -1.35 -2.29 -1.79; Ru 2.72 -0.04 -1.84; Ru -2.72 -0.04 -1.84; Ru 0.00 -2.35 2.54; Ru 0.00 -3.51 0.10; Ru 2.72 0.29 2.22; Ru -2.72 0.29 2.22; Ru 0.00 3.67 0.49; Ru -1.36 2.54 2.53; Ru 1.36 2.54 2.53; Ru 2.71 2.58 -1.79; Ru -2.71 2.58 -1.79; Ru 1.37 1.42 -3.71; Ru -1.37 1.41 -3.71; Ru -4.04 -1.18 0.51; Ru 4.04 -1.18 0.51; Ru 4.04 1.35 0.08; Ru -4.04 1.35 0.08; Ru -2.72 -2.33 2.55; Ru 2.72 -2.33 2.55; Ru 1.36 -1.18 -4.08; Ru -1.36 -1.18 -4.08; Ru 1.35 -0.84 4.25; Ru -1.35 -0.84 4.25; Ru 0.00 1.41 4.60; Ru 0.00 -3.46 -3.68; Ru 0.00 3.69 -4.09; Ru -2.70 1.40 4.60; Ru 2.70 1.40 4.60; Ru 4.06 1.41 -3.69; Ru -4.06 1.41 -3.69; Ru 5.40 -0.04 -1.80; Ru -5.41 -0.04 -1.80; Ru 0.00 0.31 -5.78; Ru 5.41 0.28 2.20; Ru -5.41 0.28 2.20; Ru 0.00 4.02 4.25; Ru 4.05 -1.17 -4.08; Ru -4.05 -1.17 -4.08; Ru -1.35 -3.46 4.60; Ru 1.35 -3.46 4.60; Ru -4.06 -0.84 4.26; Ru 4.06 -0.84 4.26; Ru 2.70 0.31 -5.78; Ru -2.70 0.31 -5.78; Ru 0.00 -2.31 -6.10; Ru 0.00 -1.97 6.30; Ru -1.35 2.56 -6.10; Ru 1.35 2.56 -6.10; Ru -1.35 0.28 6.64; Ru 1.35 0.28 6.64; Ru -1.35 2.90 6.30; Ru 1.35 2.90 6.30; Ru 2.71 -2.31 -6.11; Ru -2.71 -2.31 -6.11; Ru -2.70 -1.96 6.30; Ru 2.71 -1.96 6.30; Ru -4.05 0.28 6.64; Ru 4.06 0.28 6.64; Ru 5.40 0.31 -5.78; Ru -5.41 0.31 -5.78; Ru 1.35 -0.82 -7.82; Ru -1.35 -0.82 -7.82; Ru 0.00 -4.58 6.64; Ru 0.00 1.42 -8.16; Ru 0.00 1.77 8.36; Ru -2.70 1.42 -8.16; Ru 2.70 1.42 -8.16; Ru 0.00 -0.85 8.68; Ru 0.00 4.05 -7.82; Ru 4.06 -0.82 -7.82; Ru -4.06 -0.82 -7.82; Ru -1.35 -3.44 -8.16; Ru 1.35 -3.44 -8.16; Ru -2.70 1.77 8.36; Ru 2.71 1.77 8.36; Ru -1.35 -3.10 8.36; Ru 1.35 -3.10 8.36; Ru -2.70 -0.85 8.68; Ru 2.71 -0.85 8.68; Ru 0.00 -1.95 -9.86; Ru -5.41 -0.85 8.68; Ru 5.41 -0.85 8.68; Ru -1.35 0.29 -10.21; Ru 1.35 0.29 -10.21; Ru 1.35 2.91 -9.86; Ru -1.35 2.91 -9.86; Ru 2.70 -1.95 -9.86; Ru -2.70 -1.95 -9.86; Ru -1.35 0.64 10.38; Ru 1.35 0.64 10.38; Ru -4.05 0.29 -10.21; Ru 4.06 0.29 -10.21; Ru -1.35 -1.93 10.76; Ru 1.35 -1.93 10.76; Ru 0.00 2.93 10.76; Ru -4.05 0.64 10.38; Ru 4.06 0.64 10.38; Ru 0.00 -4.57 -10.21; Ru 0.00 -4.22 10.38; Ru -4.05 -1.93 10.76; Ru 4.06 -1.93 10.76; Ru 0.00 1.78 -11.92; Ru 0.00 -0.84 -12.25; Ru -2.70 1.78 -11.92; Ru 2.70 1.78 -11.92; Ru -1.35 -3.09 -11.92; Ru 1.35 -3.09 -11.92; Ru -2.70 -0.84 -12.25; Ru 2.71 -0.84 -12.25; Ru 0.00 -0.51 12.65; Ru -1.35 1.73 12.65; Ru 1.35 1.73 12.65; Ru -2.70 -0.51 12.65; Ru 2.71 -0.51 12.65; Ru 0.00 -3.13 12.65; Ru -4.05 1.73 12.65; Ru 4.06 1.73 12.65; Ru -5.41 -0.84 -12.25; Ru 5.41 -0.84 -12.25; Ru -5.41 -0.51 12.65; Ru 5.41 -0.51 12.65; Ru -1.35 0.64 -13.94; Ru 1.35 0.64 -13.94; Ru -1.35 -1.93 -14.33; Ru 1.35 -1.93 -14.33; Ru -4.06 0.65 -13.94; Ru 4.06 0.65 -13.94; Ru 0.00 -4.22 -13.94; Ru 0.00 2.93 -14.33; Ru -4.05 -1.93 -14.33; Ru 4.06 -1.93 -14.33"}, "run_times": ["relaxations with the learned potential PET-MAD, which propose the guest's sites, 3 runs (96 to 140 atoms): 93 to 270 s each on 16 vCPUs (AMD EPYC).", "r²SCAN relaxation, 12 runs (96 to 141 atoms): 79 to 910 s each on 8 vCPUs (AMD EPYC).", "r²SCAN single point, with a search for lower electronic states, in the DFT code, 3 runs (96 to 97 atoms): 659 to 976 s each on 8 vCPUs (AMD EPYC).", "PBEsol stresses of the perfect crystal, for its lattice, in the DFT code (2 atoms): 13 s on 16 vCPUs (AMD EPYC).", "PBEsol single point, with a search for lower electronic states, in the DFT code, 2 runs (96 to 97 atoms): 295 to 452 s each on 8 vCPUs (AMD EPYC).", "RPBE stresses of the perfect crystal, for its lattice, in the DFT code (2 atoms): 13 s on 16 vCPUs (AMD EPYC).", "RPBE single point, with a search for lower electronic states, in the DFT code, 2 runs (96 to 97 atoms): 255 to 383 s each on 8 vCPUs (AMD EPYC).", "r²SCAN single point, with a search for lower electronic states, in the DFT code, 3 runs (140 to 141 atoms): 46 to 50 s each on one H100.", "r²SCAN single point, with a search for lower electronic states, in the DFT code, 6 runs (140 to 141 atoms): 45 to 84 s each on one H200.", "PBEsol single point, with a search for lower electronic states, in the DFT code, 4 runs (140 to 141 atoms): 20 to 44 s each on one H200.", "RPBE single point, with a search for lower electronic states, in the DFT code, 4 runs (140 to 141 atoms): 25 to 36 s each on one H200.", "r²SCAN relaxation (140 atoms): 17 s on one H100.", "r²SCAN relaxation, 2 runs (140 to 141 atoms): 18 to 19 s each on one H200."]}